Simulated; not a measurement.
{"material": "Fm-3m LaSb(100) on Fm-3m CaF₂(111)", "family": "metals on semiconductors and insulators", "design": {"substrate": "CaF2", "film": "LaSb", "fit": 1}, "method": "One abrupt interface between two stoichiometric slabs in vacuum, at 0 K, with the film strained to the substrate. Indices are on the axes of each space group's standard setting. Each crystal was relaxed beforehand in r²SCAN+rVV10 in VASP. The learned potential PET-MAD ranked its faces and endings, and with D3 chose the arrangement, and but for magnetic metals and some other magnets set the film's thinning and inner displacements and each slab's far face, which DFT holds as they are. r²SCAN+rVV10 in our DFT code (PAW, 480 eV, dipole correction) relaxed up to 6 Å on each side of the interface, and the same atoms of each slab alone, for up to three pairs of endings. The values are those of the pair with the highest work of separation less the cost of its two cuts, which is the potential's less what the bare slabs gain in DFT. Band edges are those of the unstrained bulk crystals in HSE06, plus any spin–orbit shift from r²SCAN in VASP, lined up by the atoms' potentials in each slab's middle, and followed to the interface along any field there.", "check_against_measurements": {"summary": "The barriers were compared with published measurements on 249 pairs, whatever face was measured and with a pair's two barriers related by its measured gap, and were 0.45 eV off for electrons and 0.53 for holes (root mean square), with the largest misses on wide gaps. Their differences between two substrates under one metal beat predicting none, though for electrons only narrowly without the gaps of over 5 eV, but those between two metals on one substrate didn't: they were 0.44 eV off against 0.38, though 70% of those measured at 0.2 eV or more had the right sign. The works were compared with those of 62 pairs, mostly from liquid drops on ceramics or glass and then raised by 28% (the median by which the solid metals' calculated surface energies exceed their liquids' measured surface tensions), and were 0.76 J/m² too high on average, most of all on nitrides, SiC and diamond, and their differences were worse than predicting none (1.04 against 0.54 J/m²). The dipole is unchecked. Where two metals' barriers were calculated to differ by 0.65 eV or more, the measured difference was typically a third of that, so a ranking of metals is the calculation's, and may not hold in real contacts. The 25 electron barriers that were calculated at 0.6 eV or less, with 1.5 eV or more for holes, were 0.5 eV too low on average. About a fifth of the library was added after this comparison: most of its magnets, ordered alloys and semimetals, every crystal of over 24 atoms, and those with Pr, Nd or a noble gas. Eleven electron barriers with those metals, seven of them Cr's, were then 0.77 eV off, or 0.43 without Cr on BN, which was 2.2 eV too low. Three more were stopped unfinished.", "properties": {"electron barrier": {"bar": "missed, with an error in a change of substrate of 0.63 eV, against a bar of 0.40 and 1.31 for predicting no change", "least_change_taken_as_resolved": "0.65 eV"}, "hole barrier": {"bar": "missed, with an error in a change of substrate of 0.80 eV, against a bar of 0.40 and 1.71 for predicting no change", "least_change_taken_as_resolved": "0.8 eV"}}, "failed": {"a barrier's change between two metals on one substrate": "an error of 0.44 eV, against a bar of 0.40 and 0.38 for predicting no change", "work of separation": "an error in a change of 1.04 J/m², against a bar of 0.45 and 0.54 for predicting no change"}}, "known_limit": "Against measurements of liquid metals on crystals with a gap, this method's works of separation did worse than predicting no change. They are those of ideal, clean faces, and can be many times the measured ones, above all on diamond, SiC and nitrides. Our DFT code often warns that a k-mesh, which is shifted off Γ, lacks the crystal's symmetry. For 107 bulk crystals with that warning, the HSE06 gaps were within 0.1 eV of VASP's. Its effect on the slabs is untested.", "warnings": ["Nothing tests how far the two crystals would react in time, or whether this interface could be grown. Other faces, endings or oxygen contents can give very different values."], "caution": "Some of these results are doubtful; see the notes after them.", "substrate": {"formula": "CaF2", "space_group": "Fm-3m", "lattice_lengths_A": [5.427, 5.427, 5.427], "face": "(111)", "cells_in_the_ending": 1, "outer_planes_before_relaxing": "F, Ca at 0.8 Å, F at 1.6 Å", "on_the_relaxed_bare_face": "each element's outermost atom lies at a depth of 0.0 Å for F and 0.8 Å for Ca", "hse06_gap_eV": 9.49, "r2scan_rvv10_gap_without_spin_orbit_coupling_eV": 7.94, "spin_orbit_coupling_included": false, "bare_ionisation_energy_eV": 9.65, "bare_electron_affinity_eV": 0.16}, "film": {"formula": "LaSb", "space_group": "Fm-3m", "lattice_lengths_A": [6.539, 6.539, 6.539], "face": "(100)", "cells_in_the_ending": 1, "outer_planes_before_relaxing": "LaSb, LaSb at 3.3 Å", "on_the_relaxed_bare_face": "each element's outermost atom lies at a depth of 0.0 Å for Sb and 0.1 Å for La", "note": "The lattice lengths are the unstrained crystal's, and the bare levels the strained film's.", "bare_work_function_eV": 3.88}, "fit": "3 cells of LaSb(100) on 5 of CaF₂(111), with [001] along [1-21], in 63.8 Å² and 114 atoms; the film is strained by +1.7% and −2.2% in the plane and +0.3% along its normal", "values": {"electron_barrier_eV": 2.88, "hole_barrier_eV": 6.62, "work_of_separation_J_per_m2": 0.53, "shortest_distance_across_A": 2.48, "interface_dipole_eV": 0.85}, "standard_errors": {}, "definitions": {"electron_barrier_eV": "The substrate's conduction edge less the Fermi level.", "hole_barrier_eV": "The Fermi level less the substrate's valence edge.", "work_of_separation_J_per_m2": "The energy to part the interface into two relaxed slabs, with the film still strained.", "shortest_distance_across_A": "The shortest distance between an atom of the substrate and one of the film.", "interface_dipole_eV": "How far joining raises the film's levels against the substrate's, from where a common vacuum level puts them."}, "search": ["the learned potential PET-MAD, with D3's dispersion, relaxed 32 placings, and has a work of separation of 0.78 J/m² for this one", "CaF₂ ends, before relaxing and in one cell of its face, in F, Ca at 0.8 Å, F at 1.6 Å", "LaSb ends, before relaxing and in one cell of its face, in LaSb, LaSb at 3.3 Å"], "other_endings": [], "bonding": "shortest distance across 2.48 Å (La–F, the film's atom first); contacts within 1.17 times their covalent radii and 0.7 Å of both atoms' shortest: La–F 4.7 per nm² at 2.48–2.52 Å, Sb–Ca 1.6 per nm² at 3.42 Å", "structure": {"cell_A": [[0.0, 6.647, 0.0], [-9.593, -3.323, 0.0], [0.0, 0.0, 43.2]], "symbols": "F Ca F F Ca F F Ca F F Ca F F Ca F F Ca F F Ca F F Ca F F Ca F F Ca F F Ca F F Ca F F Ca F F Ca F F Ca F F Ca F F Ca F F Ca F F Ca F F Ca F F Ca F F Ca F F Ca F F Ca F F Ca F F Ca F F Ca F F Ca F F Ca F F Ca F La Sb La Sb La Sb La Sb La Sb La Sb La Sb La Sb La Sb La Sb La Sb La Sb", "substrate_atoms": 90, "positions_from_the_learned_potential_A": [[-7.67, 0.0, 6.63], [-5.75, 1.11, 7.44], [-7.67, 2.22, 8.23], [-5.76, 1.11, 9.77], [-7.68, 2.21, 10.55], [-7.67, -0.0, 11.34], [-7.67, 2.22, 12.91], [-7.67, 0.0, 13.7], [-5.76, 1.11, 14.48], [-7.67, 0.0, 16.05], [-5.76, 1.11, 16.83], [-7.67, 2.22, 17.61], [-5.73, 1.13, 19.23], [-7.66, 2.2, 19.9], [-7.65, -0.05, 20.71], [-7.57, 2.18, 22.2], [-7.74, -0.07, 22.94], [-6.31, 1.18, 24.31], [-3.83, 0.0, 6.63], [-1.92, 1.11, 7.44], [-3.83, 2.22, 8.23], [-1.92, 1.11, 9.77], [-3.84, 2.21, 10.55], [-3.84, -0.0, 11.34], [-3.84, 2.22, 12.91], [-3.84, 0.0, 13.7], [-1.92, 1.11, 14.48], [-3.84, 0.0, 16.05], [-1.92, 1.11, 16.83], [-3.84, 2.22, 17.61], [-1.95, 1.13, 19.24], [-3.84, 2.24, 19.95], [-3.84, 0.07, 20.9], [-3.83, 2.18, 22.76], [-3.86, -0.0, 23.27], [-1.28, 1.23, 24.33], [-5.75, 3.33, 6.63], [-3.84, 4.43, 7.44], [-5.75, -1.11, 8.23], [-3.84, 4.43, 9.77], [-5.76, -1.11, 10.55], [-5.76, 3.32, 11.34], [-5.76, -1.11, 12.91], [-5.76, 3.32, 13.7], [-3.84, 4.43, 14.48], [-5.76, 3.32, 16.05], [-3.84, 4.43, 16.83], [-5.76, -1.11, 17.61], [-3.84, 4.46, 19.21], [-5.72, -1.1, 19.95], [-5.64, 3.37, 20.89], [-5.68, -1.05, 22.49], [-5.83, 3.34, 23.19], [-3.82, 4.48, 24.27], [-9.59, -3.32, 6.63], [-7.67, -2.22, 7.44], [-9.59, -1.11, 8.23], [-7.67, -2.22, 9.77], [-0.0, 2.21, 10.55], [-9.59, 3.32, 11.34], [-9.59, -1.11, 12.91], [0.0, 0.0, 13.7], [-7.67, -2.22, 14.48], [0.0, 0.0, 16.05], [-7.67, -2.22, 16.83], [-9.59, -1.11, 17.61], [-7.64, -2.25, 19.23], [-0.01, 2.2, 19.9], [-0.02, 6.59, 20.7], [-0.09, 2.18, 22.19], [-9.52, 3.26, 22.94], [-7.77, -2.23, 23.66], [-1.91, 3.33, 6.63], [-9.59, 1.11, 7.44], [-1.91, 5.54, 8.23], [-9.59, 1.11, 9.77], [-1.92, 5.54, 10.55], [-1.92, 3.32, 11.34], [-1.92, 5.54, 12.91], [-1.92, 3.32, 13.7], [-9.59, 1.11, 14.48], [-1.92, 3.32, 16.05], [0.0, 4.43, 16.83], [-1.92, 5.54, 17.61], [-0.04, 4.4, 19.23], [-1.95, 5.55, 19.95], [-2.04, 3.38, 20.89], [-2.0, 5.63, 22.5], [-1.84, 3.35, 23.18], [-9.5, 1.1, 23.64], [-6.98, -2.2, 36.4], [-6.98, 1.12, 36.57], [-6.98, 1.12, 33.28], [-6.98, -2.2, 33.25], [-6.98, -2.19, 29.98], [-6.98, 1.13, 30.01], [-6.95, 1.15, 26.67], [-6.96, -2.19, 26.76], [-3.78, 1.12, 36.4], [-3.78, 4.45, 36.57], [-3.78, 4.44, 33.28], [-3.78, 1.12, 33.25], [-3.78, 1.12, 29.98], [-3.78, 4.45, 30.04], [-3.78, 4.44, 26.76], [-3.78, 1.1, 26.76], [-0.58, 4.45, 36.4], [-0.58, 1.12, 36.57], [-0.58, 1.12, 33.28], [-0.59, 4.44, 33.25], [-0.58, 4.45, 29.98], [-0.59, 1.14, 30.01], [-0.61, 1.16, 26.66], [-0.6, 4.46, 26.76]], "relaxed_positions_A": [[-7.67, 0.0, 6.63], [-5.75, 1.11, 7.44], [-7.67, 2.22, 8.23], [-5.76, 1.11, 9.77], [-7.68, 2.21, 10.55], [-7.67, -0.0, 11.34], [-7.67, 2.22, 12.91], [-7.67, 0.0, 13.7], [-5.76, 1.11, 14.48], [-7.67, 0.0, 16.05], [-5.76, 1.11, 16.83], [-7.67, 2.22, 17.61], [-5.74, 1.13, 19.18], [-7.65, 2.2, 19.92], [-7.66, -0.06, 20.66], [-7.53, 2.15, 22.16], [-7.72, -0.07, 22.92], [-6.26, 1.17, 24.21], [-3.83, 0.0, 6.63], [-1.92, 1.11, 7.44], [-3.83, 2.22, 8.23], [-1.92, 1.11, 9.77], [-3.84, 2.21, 10.55], [-3.84, -0.0, 11.34], [-3.84, 2.22, 12.91], [-3.84, 0.0, 13.7], [-1.92, 1.11, 14.48], [-3.84, 0.0, 16.05], [-1.92, 1.11, 16.83], [-3.84, 2.22, 17.61], [-1.94, 1.13, 19.18], [-3.84, 2.22, 19.99], [-3.85, 0.05, 20.77], [-3.83, 2.15, 22.58], [-3.86, 0.01, 23.35], [-1.32, 1.22, 24.24], [-5.75, 3.33, 6.63], [-3.84, 4.43, 7.44], [-5.75, -1.11, 8.23], [-3.84, 4.43, 9.77], [-5.76, -1.11, 10.55], [-5.76, 3.32, 11.34], [-5.76, -1.11, 12.91], [-5.76, 3.32, 13.7], [-3.84, 4.43, 14.48], [-5.76, 3.32, 16.05], [-3.84, 4.43, 16.83], [-5.76, -1.11, 17.61], [-3.84, 4.44, 19.16], [-5.71, -1.1, 19.98], [-5.66, 3.37, 20.83], [-5.63, -1.02, 22.41], [-5.81, 3.33, 23.19], [-3.82, 4.42, 24.17], [-9.59, -3.32, 6.63], [-7.67, -2.22, 7.44], [-9.59, -1.11, 8.23], [-7.67, -2.22, 9.77], [-0.0, 2.21, 10.55], [-9.59, 3.32, 11.34], [-9.59, -1.11, 12.91], [0.0, 0.0, 13.7], [-7.67, -2.22, 14.48], [0.0, 0.0, 16.05], [-7.67, -2.22, 16.83], [-9.59, -1.11, 17.61], [-7.64, -2.24, 19.18], [-0.02, 2.21, 19.92], [-0.01, 6.58, 20.66], [-0.13, 2.15, 22.14], [-9.54, 3.26, 22.91], [-7.73, -2.23, 23.43], [-1.91, 3.33, 6.63], [-9.59, 1.11, 7.44], [-1.91, 5.54, 8.23], [-9.59, 1.11, 9.77], [-1.92, 5.54, 10.55], [-1.92, 3.32, 11.34], [-1.92, 5.54, 12.91], [-1.92, 3.32, 13.7], [-9.59, 1.11, 14.48], [-1.92, 3.32, 16.05], [0.0, 4.43, 16.83], [-1.92, 5.54, 17.61], [-0.03, 4.4, 19.18], [-1.97, 5.55, 19.98], [-2.02, 3.38, 20.83], [-2.05, 5.66, 22.42], [-1.86, 3.33, 23.18], [-9.54, 1.09, 23.39], [-6.98, -2.21, 36.3], [-6.98, 1.11, 36.46], [-6.98, 1.11, 33.17], [-6.98, -2.21, 33.14], [-6.98, -2.21, 29.87], [-6.98, 1.11, 29.89], [-6.95, 1.14, 26.62], [-6.97, -2.2, 26.55], [-3.78, 1.11, 36.3], [-3.78, 4.44, 36.46], [-3.78, 4.43, 33.17], [-3.78, 1.11, 33.14], [-3.78, 1.1, 29.88], [-3.78, 4.42, 29.92], [-3.79, 4.42, 26.69], [-3.79, 1.08, 26.6], [-0.58, 4.44, 36.3], [-0.58, 1.11, 36.46], [-0.58, 1.11, 33.17], [-0.59, 4.43, 33.14], [-0.58, 4.44, 29.86], [-0.58, 1.12, 29.89], [-0.61, 1.15, 26.62], [-0.59, 4.45, 26.54]], "largest_force_eV_per_A": 0.073}, "notes_on_the_results": {"warnings": ["LaSb has few states at its Fermi level, which its faces, strain or doping can therefore move, and it's calculated without spin–orbit coupling."]}, "run_times": ["structure search with the learned potential PET-MAD and D3 (114 atoms): 183 s on 16 vCPUs (Intel Xeon).", "r²SCAN+rVV10 potentials and edges of a bulk crystal in our DFT code (3 atoms): 9 s on 16 vCPUs (Intel Xeon).", "HSE06 band edges of a bulk crystal in our DFT code (3 atoms): 5 s on 16 vCPUs (Intel Xeon).", "r²SCAN+rVV10 relaxation of a slab in our DFT code, 3 runs (24 to 114 atoms): 60 to 447 s each on 16 vCPUs (AMD EPYC).", "r²SCAN+rVV10 single point of a slab in our DFT code (114 atoms): 275 s on 60 vCPUs (AMD EPYC).", "r²SCAN+rVV10 single point of a slab in our DFT code, 2 runs (24 to 90 atoms): 95 to 330 s each on 16 vCPUs (AMD EPYC)."]}